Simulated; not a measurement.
{"material": "amorphous Si₃₀Al₂₈Y₂₆Ta₁₆ oxide", "family": "silicate, aluminate and oxynitride glasses", "design": {"Al": 28, "Mg": 0, "Sr": 0, "La": 0, "Y": 26, "Sc": 0, "Ta": 16, "Ti": 0, "nitrogen": 0}, "nominal_atomic_percent": {"Si": 10.68, "Al": 9.96, "Y": 9.25, "Ta": 5.69, "O": 64.41}, "method": "One small cell of this glass, which a learned potential quenched from the melt. r²SCAN in the DFT code relaxed the atoms without spin, in a cell whose volume the potential had set, and HSE06 was run on the result. A gap lies between a cell's highest filled and lowest empty levels at Γ, so tail and defect states count. The formation energy is from the elements' crystals and O₂ and N₂ molecules, with no correction. The quench is many orders of magnitude faster than any real melt's, and the glass has no hydrogen or pores, so a deposited film may be denser or lighter. This composition may crystallise or unmix when it is really melted.", "check_against_measurements": "None of these values has been checked against measurements.", "atoms_in_the_cell": {"Al": 8, "O": 51, "Si": 8, "Ta": 5, "Y": 7}, "shows_crystalline_order": false, "formation_energy_ev_per_atom": -3.194, "r2scan_gap_ev": 4.159, "hse06_gap_ev": 5.309, "relaxation": {"converged": true, "steps": 8, "energy_change_ev": -0.145, "largest_force_left_ev_per_angstrom": 0.037}, "structure_from_the_learned_potential": {"cubic_cell_side_angstrom": 10.193, "positions_angstrom": {"Al": [[0.087, 5.752, 2.873], [5.567, 3.826, 8.587], [9.951, 8.567, 6.779], [1.593, 9.683, 8.407], [5.073, 1.873, 6.113], [3.242, 6.727, 2.246], [8.402, 2.658, 5.758], [4.175, 3.647, 3.938]], "O": [[6.675, 5.148, 8.93], [3.451, 1.164, 1.624], [6.858, 1.734, 6.215], [5.815, 9.761, 1.051], [5.743, 0.109, 8.178], [2.027, 4.488, 8.792], [6.23, 6.416, 5.567], [4.299, 3.614, 9.88], [8.821, 9.018, 1.823], [0.655, 8.186, 8.366], [7.983, 0.423, 9.961], [9.027, 1.578, 2.195], [8.993, 6.963, 6.674], [8.533, 4.357, 6.189], [3.85, 5.758, 7.324], [2.917, 5.631, 0.928], [2.478, 9.446, 3.883], [6.677, 9.995, 3.478], [6.32, 2.028, 1.825], [9.362, 4.1, 9.611], [9.478, 6.192, 1.394], [4.406, 6.638, 3.634], [4.908, 8.194, 6.769], [2.621, 7.485, 5.522], [8.352, 7.05, 9.4], [1.579, 6.938, 3.121], [0.161, 4.011, 2.928], [1.235, 1.764, 2.995], [3.325, 9.709, 8.674], [4.314, 1.984, 4.482], [0.731, 0.478, 9.563], [0.238, 8.461, 5.016], [5.78, 4.158, 3.499], [8.99, 2.015, 7.49], [8.381, 9.367, 7.563], [5.521, 7.874, 9.37], [6.502, 2.373, 9.007], [0.956, 10.102, 6.825], [7.413, 4.503, 1.7], [9.889, 2.017, 4.888], [1.893, 3.03, 0.55], [1.879, 2.68, 6.852], [4.031, 0.416, 6.319], [3.984, 8.175, 1.538], [3.454, 4.707, 5.139], [4.659, 3.228, 7.167], [3.127, 3.599, 2.611], [0.834, 5.255, 6.186], [6.452, 7.177, 1.589], [8.021, 3.025, 3.843], [9.156, 6.031, 4.233]], "Si": [[6.905, 3.288, 2.67], [4.451, 9.561, 7.504], [9.428, 5.634, 5.838], [2.851, 4.328, 0.016], [2.372, 2.339, 1.984], [5.456, 8.128, 0.74], [1.658, 8.116, 4.38], [9.82, 2.528, 3.299]], "Ta": [[7.667, 0.237, 1.947], [2.441, 4.47, 6.852], [8.264, 5.366, 0.119], [4.314, 6.594, 5.638], [7.581, 0.902, 8.131]], "Y": [[4.934, 1.303, 10.136], [6.879, 6.209, 3.44], [4.489, 10.081, 3.103], [1.748, 1.05, 5.25], [6.88, 7.137, 7.765], [0.495, 2.545, 8.845], [9.436, 8.847, 9.948]]}}, "structure_relaxed_by_dft": {"cubic_cell_side_angstrom": 10.193, "positions_angstrom": {"Al": [[0.065, 5.732, 2.875], [5.575, 3.842, 8.561], [9.952, 8.543, 6.77], [1.591, 9.676, 8.359], [5.081, 1.879, 6.11], [3.244, 6.7, 2.265], [8.41, 2.645, 5.75], [4.175, 3.672, 3.946]], "O": [[6.656, 5.172, 8.938], [3.472, 1.214, 1.614], [6.87, 1.723, 6.228], [5.809, 9.737, 1.091], [5.745, 0.126, 8.189], [2.047, 4.503, 8.783], [6.216, 6.358, 5.593], [4.31, 3.622, 9.868], [8.755, 8.989, 1.808], [0.653, 8.19, 8.348], [7.954, 0.439, 9.969], [9.06, 1.53, 2.217], [8.962, 6.952, 6.684], [8.537, 4.339, 6.205], [3.86, 5.775, 7.342], [2.924, 5.646, 0.907], [2.472, 9.437, 3.886], [6.679, 9.995, 3.5], [6.324, 2.024, 1.852], [9.325, 4.15, 9.595], [9.482, 6.191, 1.396], [4.417, 6.574, 3.643], [4.933, 8.214, 6.743], [2.633, 7.478, 5.51], [8.336, 7.067, 9.405], [1.588, 6.911, 3.128], [0.154, 3.996, 2.916], [1.257, 1.77, 2.988], [3.317, 9.698, 8.627], [4.287, 2.012, 4.492], [0.723, 0.5, 9.493], [0.225, 8.387, 5.007], [5.794, 4.144, 3.526], [9.007, 1.993, 7.481], [8.426, 9.391, 7.586], [5.488, 7.884, 9.381], [6.535, 2.41, 8.985], [0.976, 10.077, 6.762], [7.418, 4.496, 1.708], [9.91, 2.013, 4.896], [1.893, 3.054, 0.553], [1.855, 2.704, 6.863], [4.048, 0.42, 6.304], [3.978, 8.161, 1.574], [3.436, 4.705, 5.166], [4.654, 3.238, 7.155], [3.126, 3.639, 2.62], [0.821, 5.287, 6.186], [6.419, 7.124, 1.568], [8.032, 3.008, 3.841], [9.139, 6.002, 4.235]], "Si": [[6.914, 3.288, 2.677], [4.465, 9.577, 7.495], [9.394, 5.638, 5.841], [2.87, 4.333, 0.01], [2.382, 2.372, 1.986], [5.432, 8.108, 0.749], [1.655, 8.106, 4.378], [9.835, 2.507, 3.304]], "Ta": [[7.662, 0.225, 1.974], [2.414, 4.493, 6.852], [8.254, 5.407, 0.129], [4.322, 6.592, 5.673], [7.599, 0.907, 8.117]], "Y": [[5.033, 1.329, 10.158], [6.834, 6.204, 3.434], [4.484, 10.09, 3.078], [1.792, 1.064, 5.254], [6.851, 7.115, 7.797], [0.482, 2.569, 8.853], [9.441, 8.869, 9.915]]}}, "run_times": ["a learned potential's quench at 7 K/ps in LAMMPS, 4 melts to a run, 4 runs (399 to 402 atoms): 3,756 to 4,264 s each on 4 vCPUs (AMD EPYC).", "a learned potential's quench of 6 small cells in LAMMPS (79 atoms): 218 s on 4 vCPUs (AMD EPYC).", "r²SCAN relaxation, 6 runs (79 to 82 atoms): 21 to 111 s each on 16 vCPUs (AMD EPYC).", "r²SCAN single point, 6 runs (79 to 82 atoms): 6 to 21 s each on 16 vCPUs (AMD EPYC, Intel Xeon).", "HSE06 single point, 6 runs (79 to 82 atoms): 14 to 59 s each on 16 vCPUs (AMD EPYC, Intel Xeon)."]}